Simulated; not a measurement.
{"formula": "Cs3ScAs2", "space_group": "Ibam", "property": "effective masses", "method": {"name": "r²SCAN+rVV10 without spin–orbit coupling or phonons, as the bare bands' conductivity masses, averaged over each edge's carriers at 300 K", "program": "The DFT code and BoltzTraP2 26.3.1", "known_error": "In our tests against HSE06 with spin–orbit coupling, r²SCAN's mean masses were 8% off for the electrons of 12 semiconductors and 13% off for the holes of nine, which were mostly too light."}, "notes": ["A carrier's mass is the harmonic mean over directions.", "The distance to the next band is the least at one k-point, among the states within 0.1 eV of the edge."], "caution": "The crystal's structure or ground state is in some doubt; see the notes after the results.", "structure": {"cell": {"a": 8.489, "b": 15.718, "c": 7.117}, "sites": [["Cs", "4a", 0, 0, 0.25], ["Cs", "8j", 0.228, 0.3173, 0], ["Sc", "4b", 0.5, 0, 0.25], ["As", "8j", 0.172, 0.5887, 0]], "relaxed_in": "r²SCAN+rVV10", "starting_structure": "a guess, made by putting other elements into a known structure and scaling its cell"}, "values": {"electron_mass_mₑ": 0.55, "electron_masses_by_direction_mₑ": {"along a": 0.45, "along b": 0.55, "along c": 0.71}, "electron_density_of_states_mass_mₑ": 0.52, "effective_density_of_conduction_states_at_300_K_per_cm3": 9.5e+18, "conduction_bottom_at": "Γ", "distance_to_the_next_conduction_band_eV": 0.34, "hole_mass_mₑ": 0.71, "hole_masses_by_direction_mₑ": {"along c": 0.48, "along a": 0.5, "along b": 6.1}, "hole_density_of_states_mass_mₑ": 1.1, "effective_density_of_valence_states_at_300_K_per_cm3": 2.8e+19, "valence_top_at": "Γ", "distance_to_the_next_valence_band_eV": 0.29}, "ground_state": {"method": "r²SCAN+rVV10", "program": "dft", "energy_above_hull_meV_per_atom": 0, "magnetic_order": "none"}, "notes_on_the_results": {"notes": ["The remaining notes are on the crystal's structure and ground state.", "At its size, the gap in r²SCAN+rVV10 is typically 20 to 40% too narrow, by our tests, and can be under half the real one."]}, "run_times": {"this_property": ["r²SCAN+rVV10 single point with band energies, 6 runs (12 atoms, 48 k-points): from 9 s (bands at 26 k-points) to 56 s (bands at 320 k-points) on 16 vCPUs, summing to 2.3 min.", "BoltzTraP2, band interpolation and Boltzmann transport (12 atoms, 4 bands, 272 irreducible k-points): 6 s on 4 vCPUs (AMD EPYC).", "Together these used 37 vCPU-minutes."]}}